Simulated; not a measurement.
{"series": "The Σ51 (551)[1-10] symmetric tilt boundary in fluorite crystals", "what_changes": "the crystal", "about": "These values are gathered from the members' own records, and the series may have further members that aren't given here. A pair of members is compared in the methods that have both. The methods disagree on it if two put it in opposite orders, each by more than any stated margin, and it's otherwise too close to tell if one is within that margin. Signs are counted likewise. A percentage is null where the mean size is within the margin. Agreement between methods doesn't show that they're right.", "quantities": [{"quantity": "the boundary's energy, in J/m²", "methods_and_checks": ["DFT at 0 K in the DFT code, on the lowest form that a search with potentials found, but for any that was set aside. r²SCAN relaxed it, and PBEsol and RPBE are single points, scaled to their own bulk volumes. The boundary has the crystal's own composition. The parted faces keep the boundary's repeat, with no larger reconstruction, and may keep part of the boundary. A larger repeat or a further search may find a weaker cut. Our energies of conducting compounds' boundaries have no lab check, as we found no usable measurement."], "members": [{"member": "CoSi2", "note": "So one of another composition may be lower. Few or none of the search's random starts led straight to this form, so a lower one may well exist. The grains are distorted even in their middles (an atom's neighbours lie up to 0.20 Å from their places), so the two boundaries interact. ", "r²SCAN": 0.989, "PBEsol": 0.946, "RPBE": 0.805}, {"member": "NiSi2", "r²SCAN": 0.737, "PBEsol": 0.731, "RPBE": 0.63}], "agreement": {"margin": 0.02, "all methods": {"on_each_member's_sign": {"agree": 2, "disagree": 0}, "on_each_pair's_order": {"agree": 1, "disagree": 0}}, "PBEsol against r²SCAN": {"on_each_member's_sign": {"agree": 2, "disagree": 0}, "on_each_pair's_order": {"agree": 1, "disagree": 0}, "mean_difference": -0.0245, "mean_absolute_difference_as_percent_of_the_mean_size": 2.8, "mean_absolute_difference_in_changes_between_members_as_percent_of_their_mean_size": 14.7}, "RPBE against r²SCAN": {"on_each_member's_sign": {"agree": 2, "disagree": 0}, "on_each_pair's_order": {"agree": 1, "disagree": 0}, "mean_difference": -0.145, "mean_absolute_difference_as_percent_of_the_mean_size": 16.9, "mean_absolute_difference_in_changes_between_members_as_percent_of_their_mean_size": 30.6}}}, {"quantity": "the work of separation, in J/m²", "methods_and_checks": ["DFT at 0 K in the DFT code, on the lowest form that a search with potentials found, but for any that was set aside. r²SCAN relaxed it, and PBEsol and RPBE are single points, scaled to their own bulk volumes. The boundary has the crystal's own composition. The parted faces keep the boundary's repeat, with no larger reconstruction, and may keep part of the boundary. A larger repeat or a further search may find a weaker cut. Our energies of conducting compounds' boundaries have no lab check, as we found no usable measurement."], "members": [{"member": "CoSi2", "note": "So one of another composition may be lower. Few or none of the search's random starts led straight to this form, so a lower one may well exist. The grains are distorted even in their middles (an atom's neighbours lie up to 0.20 Å from their places), so the two boundaries interact. ", "r²SCAN": 2.86, "PBEsol": 3.0, "RPBE": 2.22}, {"member": "NiSi2", "r²SCAN": 1.73, "PBEsol": 1.98, "RPBE": 1.33}], "agreement": {"margin": 0.04, "all methods": {"on_each_member's_sign": {"agree": 2, "disagree": 0}, "on_each_pair's_order": {"agree": 1, "disagree": 0}}, "PBEsol against r²SCAN": {"on_each_member's_sign": {"agree": 2, "disagree": 0}, "on_each_pair's_order": {"agree": 1, "disagree": 0}, "mean_difference": 0.195, "mean_absolute_difference_as_percent_of_the_mean_size": 8.5, "mean_absolute_difference_in_changes_between_members_as_percent_of_their_mean_size": 9.7}, "RPBE against r²SCAN": {"on_each_member's_sign": {"agree": 2, "disagree": 0}, "on_each_pair's_order": {"agree": 1, "disagree": 0}, "mean_difference": -0.52, "mean_absolute_difference_as_percent_of_the_mean_size": 22.7, "mean_absolute_difference_in_changes_between_members_as_percent_of_their_mean_size": 21.2}}}, {"quantity": "the excess volume, in Å³/Å²", "methods_and_checks": ["DFT at 0 K in the DFT code, on the lowest form that a search with potentials found, but for any that was set aside. r²SCAN relaxed it, and PBEsol and RPBE are single points, scaled to their own bulk volumes. The boundary has the crystal's own composition. The parted faces keep the boundary's repeat, with no larger reconstruction, and may keep part of the boundary. A larger repeat or a further search may find a weaker cut. Our energies of conducting compounds' boundaries have no lab check, as we found no usable measurement."], "members": [{"member": "CoSi2", "note": "So one of another composition may be lower. Few or none of the search's random starts led straight to this form, so a lower one may well exist. The grains are distorted even in their middles (an atom's neighbours lie up to 0.20 Å from their places), so the two boundaries interact. ", "r²SCAN": 0.02}, {"member": "NiSi2", "r²SCAN": 0.25}]}]}